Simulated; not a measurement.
{"formula": "Sr3MnN4", "space_group": "P1", "property": "orbital make-up of the electronic states", "method": {"name": "r²SCAN, with Löwdin's projections of the states", "program": "our DFT code", "known_error": "In our tests on 61 crystals, our DFT code and VASP agreed within 0.05 eV on a centre and 1 point on a share nine times in ten, but another choice of orbitals often changes a share by 10 to 60% of itself, and typically moves a centre by 0.1 eV, or by 0.3 for an early metal's d and 0.7 for a metal's p."}, "notes": ["Our DFT code projects the states on free atoms' orbitals, made orthogonal by Löwdin's method, and our own script averages over energy, so counts and shares are approximate.", "A shell's centre is the mean energy of the middle 80% of its filled states, over all its element's atoms, and its marks are the means around their 10% and 90% points. Its count includes its share of the bonds, so a formally empty shell has one too.", "What a shell has below the lowest energy that is counted, as in the 2s bands of N, O and F, is left out, so its count can be short.", "Energies are from the Fermi level, and states are counted down to −12 eV. A shell may have gaps between its marks, so its centre is a mean and needn't be a level. Weight in a distant band can pull a mark far out, and the centre too.", "Densities of states are of both spins, and are converged to about 5%, except beside narrow peaks and in dips. Those at the Fermi level are averaged over about 0.1 eV, so beside a steep edge they take in its tail.", "The rest of the states lies in shells that aren't named, such as most elements' outer s, or in no orbital, as between the atoms. Most metals' empty p shells aren't projected on, so their neighbours' counts and shares take in part of that weight.", "The empty d shell of Sr is projected on for the shares, and not for the counts.", "The d shell of Sr is wide enough to take in part of the neighbours' states, so its weight at the Fermi level can be too high.", "The remaining notes are on the crystal's structure and ground state.", "r²SCAN can give a metal moments that are too large, or that the real one lacks, and can choose the wrong order."], "caution": "The crystal's structure or ground state is in some doubt; see the notes after the results.", "values": {"filled_shells": {"Mn 3d": {"electrons_per_atom": 5.0, "centre_eV": -4.48, "lower_mark_eV": -5.1, "upper_mark_eV": -2.1}, "N 2p": {"electrons_per_atom": 4.4, "centre_eV": -3.08, "lower_mark_eV": -4.8, "upper_mark_eV": -1.4}}, "states_at_the_fermi_level_per_eV_per_atom": 0.25, "mean_states_per_eV_per_atom_in_ranges_from_the_fermi_level": {"−1.5 to 0 eV": 0.23, "−0.3 to 0 eV": 0.29, "0 to 0.3 eV": 0.23, "0 to 1.5 eV": 0.29}, "shares_at_the_fermi_level_percent": {"N 2p": 41, "Mn 3d": 41, "Sr 4d": 13, "the rest": 5}, "states_at_the_fermi_level_per_eV_per_atom_of_its_element": {"Sr 4d": 0.083, "Mn 3d": 0.81, "N 2p": 0.2}}, "structure": {"cell": {"a": 6.417, "b": 9.005, "c": 9.313, "alpha": 83.87, "beta": 80.85, "gamma": 88.02}, "sites": [["Sr", "1a", 0, 0, 0], ["Sr", "1a", 0.0079, 0.5265, 0.4703], ["Sr", "1a", 0.0705, 0.8985, 0.4165], ["Sr", "1a", 0.2266, 0.4798, 0.8479], ["Sr", "1a", 0.2604, 0.2518, 0.2458], ["Sr", "1a", 0.3564, 0.9056, 0.7235], ["Sr", "1a", 0.4639, 0.7052, 0.127], ["Sr", "1a", 0.5267, 0.2759, 0.5949], ["Sr", "1a", 0.6126, 0.9796, 0.3387], ["Sr", "1a", 0.7411, 0.3376, 0.8705], ["Sr", "1a", 0.7667, 0.3693, 0.2361], ["Sr", "1a", 0.8331, 0.7416, 0.7709], ["Mn", "1a", 0.0573, 0.1656, 0.5848], ["Mn", "1a", 0.4894, 0.0596, 0.0227], ["Mn", "1a", 0.5033, 0.6283, 0.5507], ["Mn", "1a", 0.9827, 0.6533, 0.0897], ["N", "1a", 0.0757, 0.3229, 0.6677], ["N", "1a", 0.1247, 0.5165, 0.1843], ["N", "1a", 0.1483, 0.7423, 0.9463], ["N", "1a", 0.2353, 0.6908, 0.5924], ["N", "1a", 0.3126, 0.1074, 0.4931], ["N", "1a", 0.3179, 0.9773, 0.1759], ["N", "1a", 0.361, 0.192, 0.9203], ["N", "1a", 0.5287, 0.5154, 0.4095], ["N", "1a", 0.58, 0.5184, 0.7035], ["N", "1a", 0.6027, 0.9222, 0.9285], ["N", "1a", 0.6729, 0.1575, 0.1023], ["N", "1a", 0.6773, 0.7751, 0.5307], ["N", "1a", 0.8033, 0.5568, 0.0105], ["N", "1a", 0.8655, 0.7803, 0.1954], ["N", "1a", 0.9076, 0.2005, 0.4338], ["N", "1a", 0.9765, 0.016, 0.6976]], "relaxed_in": "r²SCAN", "starting_structure": "a guess, made by putting other elements into a known structure and scaling its cell"}, "ground_state": {"method": "r²SCAN", "program": "our DFT code", "energy_above_hull_meV_per_atom": 84, "magnetic_order": "ferromagnetic", "kind_of_order_is_decided_in_this_method": false}, "notes_on_the_results": {"notes": ["Within 1.5 eV of the Fermi level the density of states, per eV and atom and averaged over about 0.1 eV, is highest (0.88) at the lower end of that range. Unaveraged, it is under 0.002, as in a gap or a very light band, from about −1.12 to −0.52 eV.", "The remaining notes are on the crystal's structure and ground state.", "The crystal's relaxation began in space group Pmn2_1 with 16 atoms in the primitive cell, and didn't keep that symmetry.", "The magnetic order is undecided, since an order that lay near or below parallel spins in rougher runs has no final run on this structure.", "Without a U, r²SCAN may turn an insulating nitride with moments into a metal: in our tests HSE06 opened a gap of over 0.3 eV in 12 of 40 such metals."]}, "run_times": {"this_property": ["Our DFT code, r²SCAN single point with density of states, 2 runs (64 atoms, 4×4×4 k-mesh, 336-point k-mesh for the density of states, spin-polarised): 83 to 87 min each on 16 vCPUs (AMD EPYC).", "Of these, the runs added for the analysis of the shells (methods run: r²SCAN) used 22 vCPU-hours.", "Of these, the runs added for the analysis of the Fermi level (methods run: r²SCAN) used 23 vCPU-hours.", "A calculation may also rest on runs that weren't added for it."]}}